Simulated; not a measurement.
{"series": "Core-level shifts of Sn in zinc-blende InP", "what_changes": "its site, its partner and the charge", "about": "These values are gathered from the members' own records, and the series may have further members that aren't given here. A pair of members is compared in the methods that have both. The methods disagree on it if two put it in opposite orders, each by more than any stated margin, and it's otherwise too close to tell if one is within that margin. Signs are counted likewise. A percentage is null where the mean size is within the margin. Agreement between methods doesn't show that they're right.", "quantities": [{"quantity": "its Sn 3d shift, against the line of Sn_In(+1) in the same crystal, in eV", "methods_and_checks": ["Each is a ΔSCF shift in VASP, with a whole core hole, on r²SCAN's structure in a cell of 216 sites, and is positive for a higher binding energy. A small v is a vacancy. This method missed its lab check: r²SCAN's shifts of hosts' atoms were a mean 56% off those measured for the same bonds at surfaces, at interfaces and in films, mostly too large at charged defects and too small at neutral ones, and its shifts of guests were 89% off. That of Si–H in silicon had the wrong sign, and no metal's line was checked. With one k-point, atoms that should be alike beside a deep defect in silicon can differ in their places and shifts, and the most shifted of them is the one given. This host's narrow gap probably gives it the same error."], "members": [{"member": "Be_In–Sn_In(0)", "note": "The Sn has 4 P at 2.53 to 2.55 Å.", "r²SCAN": -0.28, "HSE06": -0.29, "PBEsol": -0.27}, {"member": "C_P–Sn_In(0)", "note": "The Sn has 1 C at 2.18 Å and 3 P at 2.57 Å.", "r²SCAN": -0.46, "HSE06": -0.45, "PBEsol": -0.41}, {"member": "Cd_In–Sn_In(0)", "note": "The Sn has 4 P at 2.50 to 2.53 Å.", "r²SCAN": -0.29, "HSE06": -0.3, "PBEsol": -0.27}, {"member": "Mg_In–Sn_In(0)", "note": "The Sn has 4 P at 2.50 to 2.53 Å.", "r²SCAN": -0.27, "HSE06": -0.28, "PBEsol": -0.26}, {"member": "O_P–Sn_In(0)", "note": "The Sn has 3 P at 2.61 Å and 1 O at 3.09 Å.", "r²SCAN": -1.24, "HSE06": -1.25, "PBEsol": -1.11}, {"member": "P_In–Sn_In(+1)", "note": "The Sn has 4 P at 2.49 to 2.54 Å.", "r²SCAN": -0.27, "HSE06": -0.28, "PBEsol": -0.24}, {"member": "Sn_In–H_i(0)", "note": "The Sn has 4 P at 2.61 to 3.11 Å.", "r²SCAN": -1.25, "HSE06": -1.27, "PBEsol": -1.13}, {"member": "Sn_In–v_In(-2)", "note": "The Sn has 4 P at 2.49 to 2.55 Å.", "r²SCAN": -0.88, "HSE06": -0.9, "PBEsol": -0.83}, {"member": "Sn_In–v_P(+2)", "note": "The Sn has 3 P at 2.60 to 2.61 Å.", "r²SCAN": -0.5, "HSE06": -0.5, "PBEsol": -0.43}, {"member": "Sn_In–v_P(0)", "note": "The Sn has 3 P at 2.60 to 2.64 Å.", "r²SCAN": -1.24, "HSE06": -1.25, "PBEsol": -1.13}], "agreement": {"margin": 0.1, "all methods": {"on_each_member's_sign": {"agree": 10, "disagree": 0}, "on_each_pair's_order": {"agree": 35, "disagree": 0, "too_close_to_tell": 10}}, "HSE06 against r²SCAN": {"on_each_member's_sign": {"agree": 10, "disagree": 0}, "on_each_pair's_order": {"agree": 35, "disagree": 0, "too_close_to_tell": 10}, "mean_difference": -0.009, "mean_absolute_difference_as_percent_of_the_mean_size": 1.6, "mean_absolute_difference_in_changes_between_members_as_percent_of_their_mean_size": 1.8}, "PBEsol against r²SCAN": {"on_each_member's_sign": {"agree": 10, "disagree": 0}, "on_each_pair's_order": {"agree": 35, "disagree": 0, "too_close_to_tell": 10}, "mean_difference": 0.06, "mean_absolute_difference_as_percent_of_the_mean_size": 9.0, "mean_absolute_difference_in_changes_between_members_as_percent_of_their_mean_size": 10.9}}}]}